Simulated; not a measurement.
{"material": "I4₁/amd Sn(110) on R-3m AgScO₂(0001)", "family": "metals on semiconductors and insulators", "design": {"substrate": "AgScO2", "film": "Sn", "fit": 1}, "method": "One abrupt interface between two stoichiometric slabs in vacuum, at 0 K, with the film strained to the substrate. Each crystal was relaxed beforehand in r²SCAN+rVV10 in VASP. The learned potential PET-MAD ranked its faces and endings, and with D3 chose the arrangement, and but for a ferromagnet set the film's thinning and inner displacements and each slab's far face, which DFT holds as they are. r²SCAN+rVV10 in our DFT code (PAW, 480 eV, dipole correction) relaxed up to 6 Å on each side of the interface, and the same atoms of each slab alone, for up to three pairs of endings. The values are those of the pair with the highest work of separation less what its two cuts cost in the potential. Band edges are those of the unstrained bulk crystals in HSE06, plus any spin–orbit shift from r²SCAN in VASP, lined up by the atoms' potentials in each slab's middle, and followed to the interface along any field there.", "check_against_measurements": {"summary": "The barriers were compared with published measurements on 249 pairs, whatever face was measured and with a pair's two barriers related by its measured gap, and were 0.45 eV off for electrons and 0.53 for holes (root mean square), with the largest misses on wide gaps. Their differences between two substrates under one metal beat predicting none, though for electrons only narrowly without the gaps of over 5 eV, but those between two metals on one substrate didn't: they were 0.44 eV off against 0.38, though 70% of those measured at 0.2 eV or more had the right sign. The works were compared with those of 62 pairs, mostly from liquid drops on ceramics or glass and then raised by 28% (the median by which the solid metals' calculated surface energies exceed their liquids' measured surface tensions), and were 0.76 J/m² too high on average, most of all on nitrides, SiC and diamond, and their differences were worse than predicting none (1.04 against 0.54 J/m²). The dipole is unchecked. Where two metals' barriers were calculated to differ by 0.65 eV or more, the measured difference was typically a third of that, so a ranking of metals is the calculation's, and may not hold in real contacts. The 25 electron barriers that were calculated at 0.6 eV or less, with 1.5 eV or more for holes, were 0.5 eV too low on average. About a fifth of the library was added after this comparison: most of its magnets, ordered alloys and semimetals, every crystal of over 24 atoms, and those with Pr, Nd or a noble gas. Eleven electron barriers with those metals, seven of them Cr's, were then 0.77 eV off, or 0.43 without Cr on BN, which was 2.2 eV too low. Three more were stopped unfinished.", "properties": {"electron barrier": {"bar": "missed, with an error in a change of substrate of 0.63 eV, against a bar of 0.40 and 1.31 for predicting no change", "least_change_taken_as_resolved": "0.65 eV"}, "hole barrier": {"bar": "missed, with an error in a change of substrate of 0.80 eV, against a bar of 0.40 and 1.71 for predicting no change", "least_change_taken_as_resolved": "0.8 eV"}}, "failed": {"a barrier's change between two metals on one substrate": "an error of 0.44 eV, against a bar of 0.40 and 0.38 for predicting no change", "work of separation": "an error in a change of 1.04 J/m², against a bar of 0.45 and 0.54 for predicting no change"}}, "known_limit": "Against measurements of liquid metals on crystals with a gap, this method's works of separation did worse than predicting no change. They are those of ideal, clean faces, and can be many times the measured ones, above all on diamond, SiC and nitrides. Our DFT code often warns that a k-mesh, which is shifted off Γ, lacks the crystal's symmetry. For 107 bulk crystals with that warning, the HSE06 gaps were within 0.1 eV of VASP's. Its effect on the slabs is untested.", "warnings": ["Nothing tests whether the two crystals would react, or whether this interface could be grown. Other faces, endings or oxygen contents can give very different values."], "caution": "Some of these results are doubtful; see the notes after them.", "substrate": {"formula": "AgScO2", "space_group": "R-3m", "lattice_lengths_A": [3.199, 3.199, 18.572], "face": "(0001)", "cells_in_the_ending": 2, "outer_planes_before_relaxing": "Ag, O₂ at 2.1 Å", "hse06_gap_eV": 3.52, "spin_orbit_coupling_included": true, "bare_ionisation_energy_eV": 4.56, "bare_electron_affinity_eV": 1.04}, "film": {"formula": "Sn", "space_group": "I4_1/amd", "lattice_lengths_A": [5.836, 5.836, 3.185], "face": "(110)", "cells_in_the_ending": 1, "outer_planes_before_relaxing": "Sn, Sn at 2.1 Å", "bare_work_function_eV": 4.51}, "fit": "4 cells of Sn(110) on 6 of AgScO₂(0001), with [001] along [11-20], in 53.2 Å² and 96 atoms; the film is strained by +0.7% and +0.4% in the plane and −0.3% along its normal", "values": {"electron_barrier_eV": 2.17, "hole_barrier_eV": 1.35, "work_of_separation_J_per_m2": 1.89, "shortest_distance_across_A": 2.07, "interface_dipole_eV": 1.3}, "standard_errors": {}, "definitions": {"electron_barrier_eV": "The substrate's conduction edge less the Fermi level.", "hole_barrier_eV": "The Fermi level less the substrate's valence edge.", "work_of_separation_J_per_m2": "The energy to part the interface into two relaxed slabs, with the film still strained.", "shortest_distance_across_A": "The shortest distance between an atom of the substrate and one of the film.", "interface_dipole_eV": "How far joining raises the film's levels against the substrate's, from where a common vacuum level puts them."}, "search": ["the learned potential PET-MAD, with D3's dispersion, relaxed 32 placings, and has a work of separation of 1.86 J/m² for this one", "AgScO₂(0001) is made neutral by a partly filled outer plane, and ends, before relaxing and in 2 cells of its face, in Ag, O₂ at 2.1 Å", "Sn ends, before relaxing and in one cell of its face, in Sn, Sn at 2.1 Å"], "other_endings": [], "bonding": "shortest distance across 2.07 Å (Sn–O, the film's atom first); contacts within 1.17 times their covalent radii and 0.7 Å of both atoms' shortest: Sn–O 1.9 per nm² at 2.07 Å, Sn–Ag 16.9 per nm² at 2.73–3.04 Å", "structure": {"cell_A": [[-1.6, 2.771, 0.0], [-14.397, -8.312, 0.0], [0.0, 0.0, 43.2]], "symbols": "Ag O O Sc Sc O O Ag Ag O O Sc Sc O O Ag Ag O O Sc Sc O O Ag Ag O O Sc Sc O O Ag Ag O O Sc Sc O O Ag Ag O O Sc Sc O O Ag Ag O O Sc Sc O O Ag Ag O O Sc Sc O O Ag Ag O O Sc Sc O O Ag Sn Sn Sn Sn Sn Sn Sn Sn Sn Sn Sn Sn Sn Sn Sn Sn Sn Sn Sn Sn Sn Sn Sn Sn", "substrate_atoms": 72, "positions_from_the_learned_potential_A": [[-4.7, -0.86, 7.0], [-3.21, -0.0, 8.47], [-14.38, -8.3, 8.39], [-1.62, 0.92, 9.41], [-3.18, -1.83, 9.53], [-4.83, -0.94, 10.5], [-1.58, -0.91, 10.49], [-3.2, 1.85, 12.55], [-4.8, -0.92, 12.55], [-3.2, 1.85, 14.61], [-4.8, -0.92, 14.61], [-1.6, 2.77, 15.64], [-3.2, -0.0, 15.64], [-4.8, 0.92, 16.67], [-1.6, 0.92, 16.67], [-1.6, 0.92, 18.74], [-4.8, 0.92, 18.74], [-1.59, 0.94, 20.78], [-3.26, -1.87, 20.83], [-4.76, -0.89, 21.89], [-1.62, -0.93, 21.78], [-3.17, 0.02, 22.81], [-4.81, -2.76, 23.02], [-1.49, 0.99, 24.41], [-9.5, -3.63, 7.0], [-8.01, -2.77, 8.47], [-4.79, -2.76, 8.39], [-6.42, -1.85, 9.41], [-7.98, -4.6, 9.53], [-9.63, -3.71, 10.5], [-6.38, -3.68, 10.49], [-8.0, -0.92, 12.55], [-9.6, -3.69, 12.55], [-8.0, -0.92, 14.61], [-9.6, -3.69, 14.61], [-6.4, -0.0, 15.64], [-8.0, -2.77, 15.64], [-9.6, -1.85, 16.67], [-6.4, -1.85, 16.67], [-6.4, -1.85, 18.74], [-9.6, -1.85, 18.74], [-6.37, -1.82, 20.84], [-8.0, -4.61, 20.82], [-9.61, -3.69, 21.88], [-6.43, -3.7, 21.81], [-7.99, -2.76, 22.87], [-9.64, -5.56, 22.85], [-8.02, -2.73, 25.1], [-14.3, -6.4, 7.0], [-12.81, -5.54, 8.47], [-9.58, -5.53, 8.39], [-11.22, -4.62, 9.41], [-12.78, -7.37, 9.53], [-14.42, -6.48, 10.5], [-11.17, -6.45, 10.49], [-12.8, -3.69, 12.55], [-14.4, -6.47, 12.55], [-12.8, -3.69, 14.61], [-14.4, -6.47, 14.61], [-11.2, -2.77, 15.64], [-12.8, -5.54, 15.64], [-14.4, -4.62, 16.67], [-11.2, -4.62, 16.67], [-11.2, -4.62, 18.74], [-14.4, -4.62, 18.74], [-11.17, -4.59, 20.77], [-12.82, -7.4, 20.78], [-14.38, -6.45, 21.81], [-11.2, -6.46, 21.73], [-12.78, -5.53, 22.77], [-0.01, -0.01, 22.85], [-11.54, -4.78, 24.46], [-1.32, 1.47, 36.2], [-13.52, -6.51, 34.23], [-0.53, 0.07, 32.11], [-14.4, -4.7, 30.17], [-1.01, 1.52, 28.19], [-13.62, -6.02, 25.9], [-8.52, -2.69, 36.2], [-6.32, -2.36, 34.23], [-7.73, -4.08, 32.11], [-7.22, -0.64, 30.0], [-8.24, -2.73, 27.92], [-5.11, -2.91, 25.07], [-4.12, -2.0, 36.2], [-3.52, 1.11, 34.23], [-4.93, -0.62, 32.11], [-2.84, 0.01, 30.03], [-3.88, -2.11, 27.87], [-1.71, -0.95, 26.29], [-11.32, -6.15, 36.2], [-10.72, -3.05, 34.23], [-12.12, -4.78, 32.11], [-10.02, -4.06, 29.99], [-11.27, -6.1, 28.0], [-10.82, -2.56, 25.98]], "relaxed_positions_A": [[-4.7, -0.86, 7.0], [-3.21, -0.0, 8.47], [-14.38, -8.3, 8.39], [-1.62, 0.92, 9.41], [-3.18, -1.83, 9.53], [-4.83, -0.94, 10.5], [-1.58, -0.91, 10.49], [-3.2, 1.85, 12.55], [-4.8, -0.92, 12.55], [-3.2, 1.85, 14.61], [-4.8, -0.92, 14.61], [-1.6, 2.77, 15.64], [-3.2, 0.0, 15.64], [-4.8, 0.92, 16.67], [-1.6, 0.92, 16.67], [-1.6, 0.92, 18.74], [-4.8, 0.92, 18.74], [-1.58, 0.94, 20.79], [-3.26, -1.87, 20.82], [-4.76, -0.89, 21.89], [-1.62, -0.93, 21.79], [-3.17, 0.02, 22.82], [-4.81, -2.77, 23.02], [-1.49, 0.98, 24.43], [-9.5, -3.63, 7.0], [-8.01, -2.77, 8.47], [-4.79, -2.76, 8.39], [-6.42, -1.85, 9.41], [-7.98, -4.6, 9.53], [-9.63, -3.71, 10.5], [-6.38, -3.68, 10.49], [-8.0, -0.92, 12.55], [-9.6, -3.69, 12.55], [-8.0, -0.92, 14.61], [-9.6, -3.69, 14.61], [-6.4, 0.0, 15.64], [-8.0, -2.77, 15.64], [-9.6, -1.85, 16.67], [-6.4, -1.85, 16.67], [-6.4, -1.85, 18.74], [-9.6, -1.85, 18.74], [-6.37, -1.82, 20.84], [-8.0, -4.61, 20.82], [-9.6, -3.7, 21.89], [-6.43, -3.71, 21.81], [-7.99, -2.76, 22.87], [-9.64, -5.56, 22.86], [-8.01, -2.72, 25.12], [-14.3, -6.4, 7.0], [-12.81, -5.54, 8.47], [-9.58, -5.53, 8.39], [-11.22, -4.62, 9.41], [-12.78, -7.37, 9.53], [-14.42, -6.48, 10.5], [-11.17, -6.45, 10.49], [-12.8, -3.69, 12.55], [-14.4, -6.47, 12.55], [-12.8, -3.69, 14.61], [-14.4, -6.47, 14.61], [-11.2, -2.77, 15.64], [-12.8, -5.54, 15.64], [-14.4, -4.62, 16.67], [-11.2, -4.62, 16.67], [-11.2, -4.62, 18.74], [-14.4, -4.62, 18.74], [-11.17, -4.6, 20.78], [-12.82, -7.4, 20.79], [-14.38, -6.46, 21.83], [-11.2, -6.47, 21.74], [-12.78, -5.53, 22.79], [-0.02, -0.01, 22.87], [-11.51, -4.73, 24.46], [-1.36, 1.52, 36.28], [-13.55, -6.46, 34.3], [-0.56, 0.12, 32.18], [-14.45, -4.7, 30.21], [-0.96, 1.49, 28.23], [-13.56, -6.04, 25.9], [-8.55, -2.64, 36.28], [-6.35, -2.31, 34.3], [-7.76, -4.03, 32.18], [-7.25, -0.62, 30.11], [-8.28, -2.76, 28.03], [-5.07, -2.89, 25.07], [-4.16, -1.95, 36.28], [-3.55, 1.16, 34.3], [-4.96, -0.57, 32.18], [-2.87, 0.04, 30.07], [-3.85, -2.14, 28.04], [-1.74, -0.98, 26.31], [-11.35, -6.1, 36.28], [-10.75, -3.0, 34.3], [-12.16, -4.73, 32.18], [-10.04, -4.07, 30.1], [-11.24, -6.11, 28.09], [-10.82, -2.52, 26.02]], "largest_force_eV_per_A": 0.018}, "notes_on_the_results": {"warnings": ["Alone, the slab of AgScO₂ has states deep in its gap, as a face that isn't fully reconstructed does. Its bare levels, the dipole and the work may therefore be far from a real surface's.", "The interface has rearranged, moving an atom of Ag in AgScO₂ by 2.0 Å and an atom of Sn in Sn by 1.7 Å. The work includes that, and another search could end elsewhere."]}, "run_times": ["structure search with the learned potential PET-MAD and D3 (96 atoms): 166 s on 16 vCPUs (Intel Xeon).", "r²SCAN+rVV10 potentials and edges of a bulk crystal in our DFT code (4 atoms): 5 s on 16 vCPUs (AMD EPYC).", "HSE06 band edges of a bulk crystal in our DFT code (4 atoms): 9 s on 16 vCPUs (AMD EPYC).", "r²SCAN+rVV10 relaxation of a slab in our DFT code, 3 runs (24 to 96 atoms): 59 to 307 s each on 16 vCPUs (AMD EPYC).", "r²SCAN+rVV10 single point of a slab in our DFT code, 3 runs (24 to 96 atoms): 18 to 397 s each on 16 vCPUs (AMD EPYC, Intel Xeon)."]}